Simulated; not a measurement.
{"formula": "BaSrAu4", "space_group": "P6/mmm", "property": "plasma frequency and Fermi velocity", "method": {"name": "r²SCAN", "program": "The DFT code and BoltzTraP2 26.3.1", "known_error": "In our tests on 28 metals, its plasma frequencies missed the measured ones by 13% in the median and were mostly too high, most of all in the magnets Fe and FeSn, at 1.7 and 2.6 times the measured."}, "notes": ["BoltzTraP2 interpolated the bands from 280 irreducible k-points. The sums over the Fermi surface are at 300 K, without spin–orbit coupling. The plasma frequency is Drude's, unscreened. All electrons are taken to have one mean free path λ, which isn't calculated. Correlations that make electrons heavier are left out."], "values": {"plasma_frequency_eV": 4.46, "rms_fermi_velocity_1e5_m_per_s": 8.55, "resistivity_times_mean_free_path_1e-16_ohm_m2": 21.9, "lowest_plasma_frequency_eV": 3.2, "highest_plasma_frequency_eV": 4.97, "resistivity_times_mean_free_path_along_best_axis_1e-16_ohm_m2": 17.8, "resistivity_times_mean_free_path_along_worst_axis_1e-16_ohm_m2": 40.5}, "structure": {"cell": {"a": 4.794, "c": 8.109}, "sites": [["Ba", "1a", 0, 0, 0], ["Sr", "1b", 0, 0, 0.5], ["Au", "4h", "1/3", "2/3", 0.2694]], "relaxed_in": "r²SCAN", "starting_structure": "a guess, made by putting other elements into another crystal's structure, and relaxing or resizing it with learned potentials"}, "ground_state": {"method": "r²SCAN", "program": "dft", "energy_above_hull_meV_per_atom": 3, "magnetic_order": "none"}, "notes_on_the_results": {"notes": ["The plasma frequency is 4.97 eV in the ab plane and 3.20 along c, with a root mean square of 4.46. On their own k-mesh, these sums have 0.28 states per eV and atom at the Fermi level.", "The resistivity times λ is 17.8 × 10⁻¹⁶ Ω m² in the ab plane and 40.5 along c, with a harmonic mean of 21.9."]}, "run_times": {"this_property": ["r²SCAN single point with band energies, 2 runs (6 atoms, 320 k-points): 10 s (bands at 120 k-points) and 15 s (bands at 56 k-points) on 4 vCPUs (AMD EPYC).", "r²SCAN single point with band energies, 3 runs (6 atoms, 320 k-points): from 8 s (bands at 320 k-points) to 9 s (bands at 280 k-points) on 16 vCPUs (AMD EPYC), summing to 26 s.", "BoltzTraP2, band interpolation and Boltzmann transport, 3 runs (6 atoms, 4 bands): from 9 s (56 irreducible k-points) to 11 s (120 irreducible k-points) on 4 vCPUs (AMD EPYC), summing to 30 s.", "Together these used 11 vCPU-minutes."]}}